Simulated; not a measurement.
{"material": "R-3 MnTiO₃(10-14) on R-3c LaAlO₃(11-20)", "family": "junctions of semiconductors and insulators", "design": {"substrate": "LaAlO3", "film": "MnTiO3", "fit": 1}, "method": "One abrupt interface between two stoichiometric slabs in vacuum, at 0 K, with the film strained to the substrate. Indices are on the axes of each space group's standard setting. Each crystal was relaxed beforehand in r²SCAN+rVV10 in VASP. The learned potential PET-MAD ranked its faces and endings, and with D3 chose the arrangement, and but for magnetic metals and some other magnets set the film's thinning and inner displacements and each slab's far face, which DFT holds as they are. r²SCAN+rVV10 in our DFT code (PAW, 480 eV, dipole correction) relaxed up to 6 Å on each side of the interface, and the same atoms of each slab alone, for up to three pairs of endings. The values are those of the pair with the highest work of separation less the cost of its two cuts, which is the potential's less what the bare slabs gain in DFT. Band edges are those of the unstrained bulk crystals in HSE06, plus any spin–orbit shift from r²SCAN in VASP, lined up by the atoms' potentials in each slab's middle, and followed to the interface along any field there.", "check_against_measurements": {"summary": "The valence offsets were compared with published measurements on 103 pairs, whatever face was measured, and the conduction offsets on 40, many of them derived from measured gaps. They were 0.91 and 0.93 eV off (root mean square). Half of the valence offsets were within 0.38 eV, but 19 missed by over 1 eV, and the worst by 3.9 eV. Sorted afterwards, those with a face that is said to be made neutral by a partly filled plane, or with a warning of a field, did no better than predicting no change, and those with a gap of over 6 eV were about 1.2 eV off. The work and the dipole are unchecked. About a fifth of the library was added after this comparison: most of its magnets, ordered alloys and semimetals, every crystal of over 24 atoms, and those with Pr, Nd or a noble gas.", "properties": {"valence offset": {"bar": "missed, with a mean error in a change of 0.92 eV, against a bar of 0.35 and 1.76 for predicting no change", "least_change_taken_as_resolved": "0.95 eV"}, "conduction offset": {"bar": "missed, with a mean error in a change of 0.70 eV, against a bar of 0.35 and 1.42 for predicting no change", "least_change_taken_as_resolved": "0.95 eV"}}}, "known_limit": "Our DFT code often warns that a k-mesh, which is shifted off Γ, lacks the crystal's symmetry. For 107 bulk crystals with that warning, the HSE06 gaps were within 0.1 eV of VASP's. Its effect on the slabs is untested.", "warnings": ["HSE06 can miss a magnet's gap by over 1 eV. It makes those of iron(III)'s and chromium(III)'s oxides too wide, and those of manganese(II)'s compounds too narrow.", "Nothing tests how far the two crystals would react in time, or whether this interface could be grown. Other faces, endings or oxygen contents can give very different values."], "caution": "Some of these results are doubtful; see the notes after them.", "substrate": {"formula": "LaAlO3", "space_group": "R-3c", "lattice_lengths_A": [5.35, 5.35, 13.066], "face": "(11-20)", "cells_in_the_ending": 1, "outer_planes_before_relaxing": "O₂, La₂Al₂O at 1.4 Å, O at 1.6 Å, O₄ at 2.8 Å (the cut goes through a plane of O₄, and leaves it partly filled, with O₂)", "on_the_relaxed_bare_face": "each element's outermost atom lies at a depth of 0.0 Å for O, 0.9 Å for La and 1.1 Å for Al", "hse06_gap_eV": 5.24, "r2scan_rvv10_gap_without_spin_orbit_coupling_eV": 4.34, "spin_orbit_coupling_included": true, "bare_ionisation_energy_eV": 7.44, "bare_electron_affinity_eV": 2.2}, "film": {"formula": "MnTiO3", "space_group": "R-3", "lattice_lengths_A": [5.113, 5.113, 14.144], "face": "(10-14)", "cells_in_the_ending": 1, "outer_planes_before_relaxing": "O, O₂ at 0.7 Å, MnTi at 1.0 Å, MnTi at 1.5 Å (the cut goes through a plane of O₂, and leaves it partly filled, with O)", "on_the_relaxed_bare_face": "each element's outermost atom lies at a depth of 0.0 Å for O, 0.9 Å for Ti and 1.0 Å for Mn", "space_group_note": "The group is that without the spins. The cell was relaxed in a magnetic order of lower symmetry.", "note": "The lattice lengths are the unstrained crystal's, and the bare levels the strained film's.", "hse06_gap_eV": 3.36, "r2scan_rvv10_gap_without_spin_orbit_coupling_eV": 1.86, "spin_orbit_coupling_included": false, "bare_ionisation_energy_eV": 6.52, "bare_electron_affinity_eV": 3.16}, "fit": "1 cell of MnTiO₃(10-14) on 1 of LaAlO₃(11-20), with [1-210] along [1-10-1], in 40.4 Å² and 140 atoms; the film is strained by +4.4% and +0.0% in the plane and −0.7% along its normal", "values": {"valence_offset_eV": 1.1, "conduction_offset_eV": -0.79, "work_of_separation_J_per_m2": 1.94, "shortest_distance_across_A": 1.91, "interface_dipole_eV": 0.18, "alignment": "straddling (type I), with the lower conduction edge in MnTiO₃ and the higher valence edge in MnTiO₃"}, "standard_errors": {"work_of_separation_J_per_m2": 0.1, "valence_offset_eV": 0.11, "conduction_offset_eV": 0.11, "interface_dipole_eV": 0.16, "shortest_distance_across_A": 0.03}, "definitions": {"valence_offset_eV": "The film's valence edge less the substrate's.", "conduction_offset_eV": "The film's conduction edge less the substrate's.", "work_of_separation_J_per_m2": "The energy to part the interface into two relaxed slabs, with the film still strained.", "shortest_distance_across_A": "The shortest distance between an atom of the substrate and one of the film.", "interface_dipole_eV": "How far joining raises the film's levels against the substrate's, from where a common vacuum level puts them.", "standard_errors": "Rough allowances for tied endings, a field in a slab, charge in r²SCAN's bands or a semimetal's gap on the k-mesh. They aren't statistical, and leave out the method's own error."}, "search": ["the learned potential PET-MAD, with D3's dispersion, relaxed 32 placings of 3 pairs of endings, and has a work of separation of 2.21 J/m² for this one", "LaAlO₃ ends, before relaxing and in one cell of its face, in O₂, La₂Al₂O at 1.4 Å, O at 1.6 Å, O₄ at 2.8 Å (the cut goes through a plane of O₄, and leaves it partly filled, with O₂)", "MnTiO₃ ends, before relaxing and in one cell of its face, in O, O₂ at 0.7 Å, MnTi at 1.0 Å, MnTi at 1.5 Å (the cut goes through a plane of O₂, and leaves it partly filled, with O)", "the potential has no spin, and was given Mg in place of Mn"], "other_endings": ["in the same DFT with LaAlO₃ ending in O₂, La₂Al₂O at 1.2 Å, O at 1.4 Å, O₄ at 2.6 Å (the cut goes through a plane of O₄, and leaves it partly filled, with O₂), which ranks 0.04 J/m² behind: valence offset +0.88 eV, conduction offset −1.01 eV, dipole −0.14 eV and work of separation 1.75 J/m², with a bare ionisation energy of 7.54 eV for LaAlO₃ and Ti–O nearest across (its joined cell's furthest atom, of O, moved 0.83 Å)", "in the same DFT with LaAlO₃ ending in another arrangement of the same planes, which ranks 0.17 J/m² behind: valence offset +1.20 eV, conduction offset −0.69 eV, dipole +0.08 eV and work of separation 1.72 J/m², with a bare ionisation energy of 7.64 eV for LaAlO₃ and Ti–O nearest across (its joined cell's furthest atom, of O, moved 0.63 Å)", "another pair of endings ties with the first, in this ranking or in the potential's alone, so its values could have come first"], "bonding": "shortest distance across 1.91 Å (Ti–O, the film's atom first); contacts within 1.17 times their covalent radii and 0.7 Å of both atoms' shortest: Ti–O 2.5 per nm² at 1.91 Å, O–Al 2.5 per nm² at 1.97 Å, Mn–O 2.5 per nm² at 2.00 Å, O–La 7.4 per nm² at 2.52–3.04 Å", "magnetism": ["bulk MnTiO₃ is antiferromagnetic, with 4.4 µB on Mn, which came lowest from 8 collinear starts in VASP's r²SCAN before it was relaxed, though another nearly ties with it; longer and non-collinear orders weren't tried, and the real crystal's may differ", "in our DFT code's spheres, which differ from VASP's, its magnetic atoms nearest the interface have 3.9 to 4.0 µB on Mn, against 4.0 µB on Mn at the bare face; inside the slab they have 4.0 to 4.1 µB on Mn", "MnTiO₃'s cells are counted as magnetic ones, and its slab's moments needn't cancel", "with spins started as in the bulk, the joined cell has 0.0 µB, and its parts 0.0"], "moments_of_the_structures_atoms_bohr_magnetons": [-0.0, -0.0, 0.0, 0.0, 0.0, -0.0, -0.0, 0.0, 0.0, 0.0, 0.0, 0.0, 0.0, -0.0, -0.0, -0.0, -0.0, 0.0, 0.0, 0.0, 0.0, 0.0, 0.0, -0.0, -0.0, -0.0, -0.0, 0.0, 0.0, 0.0, 0.0, 0.0, 0.0, 0.0, -0.0, -0.0, -0.0, -0.0, 0.0, 0.0, -0.0, 0.0, -0.0, -0.0, -0.0, -0.0, -0.0, 0.0, -0.0, 0.0, -0.0, -0.0, 0.0, 0.0, -0.0, -0.0, 0.0, -0.0, 0.0, 0.0, -0.0, 0.0, -0.0, -0.0, -0.0, -0.0, -0.0, 0.02, -0.0, -0.05, 0.01, -0.01, 0.01, -0.02, 3.94, -3.95, -0.0, -0.0, 0.02, 0.0, 0.02, 0.0, -0.02, 0.02, 3.97, -3.96, -0.03, -0.0, -0.0, -0.0, 0.0, -0.0, 0.0, 0.02, 4.04, -4.0, -0.03, -0.0, 0.0, -0.0, 0.0, -0.0, 0.0, 0.02, 4.06, -4.06, -0.02, -0.0, 0.0, -0.0, 0.0, -0.0, 0.0, 0.02, 4.03, -4.06, -0.02, -0.0, 0.0, -0.0, 0.0, -0.0, 0.0, 0.01, 4.07, -4.05, -0.01, -0.0, 0.0, -0.01, 0.0, -0.01, 0.0, -0.03, 4.02, -3.9, -0.01, -0.01, 0.01, 0.0], "structure": {"cell_A": [[5.339, 0.0, 0.0], [-0.02, 7.558, 0.0], [0.0, 0.0, 50.4]], "symbols": "O O O La La Al Al O O O O O O La La Al Al O O O O O O La La Al Al O O O O O O La La Al Al O O O O O O La La Al Al O O O O O O La La Al Al O O O O O O La La Al Al O O O O O O Ti Mn Mn Ti O O O O O O Ti Mn Mn Ti O O O O O O Ti Mn Mn Ti O O O O O O Ti Mn Mn Ti O O O O O O Ti Mn Mn Ti O O O O O O Ti Mn Mn Ti O O O O O O Ti Mn Mn Ti O O O", "substrate_atoms": 70, "positions_from_the_learned_potential_A": [[1.66, 0.02, 6.56], [1.63, 3.77, 6.61], [5.16, 5.68, 7.41], [2.6, 5.68, 7.53], [2.6, 1.9, 7.55], [0.15, 7.53, 7.66], [0.14, 3.81, 7.68], [5.23, 1.88, 7.58], [3.91, 3.82, 8.76], [1.24, 7.45, 9.08], [3.96, 7.52, 8.84], [1.19, 3.87, 9.15], [2.65, 1.89, 10.15], [5.32, 1.88, 10.28], [5.28, 5.69, 10.3], [2.67, 3.77, 10.27], [2.66, 0.01, 10.28], [2.71, 5.67, 10.39], [1.33, 0.09, 11.63], [4.09, 3.67, 11.52], [1.44, 3.69, 11.74], [4.0, 0.1, 11.62], [5.32, 5.67, 12.8], [2.65, 5.67, 12.95], [2.66, 1.89, 12.95], [5.32, 7.56, 12.95], [5.33, 3.78, 12.95], [5.33, 1.89, 13.1], [3.92, 3.89, 14.22], [1.39, 7.45, 14.22], [4.06, 7.45, 14.37], [1.25, 3.89, 14.37], [2.66, 1.89, 15.48], [5.33, 1.89, 15.63], [5.32, 5.67, 15.63], [2.66, 3.78, 15.63], [2.65, 7.56, 15.63], [2.65, 5.67, 15.78], [1.26, 0.11, 16.89], [4.07, 3.67, 16.89], [1.4, 3.67, 17.04], [3.93, 0.11, 17.04], [5.32, 5.67, 18.15], [2.65, 5.67, 18.3], [2.66, 1.89, 18.3], [5.32, 7.56, 18.3], [5.33, 3.78, 18.3], [5.33, 1.89, 18.45], [3.99, 3.9, 19.63], [1.39, 7.48, 19.55], [4.05, 7.42, 19.72], [1.33, 3.88, 19.62], [2.76, 1.88, 20.8], [5.31, 1.86, 20.95], [-0.01, 5.68, 20.99], [2.66, 3.78, 20.96], [2.66, 0.01, 20.99], [2.6, 5.68, 21.13], [1.21, 0.17, 22.2], [3.97, 3.75, 22.4], [1.29, 3.55, 22.16], [3.93, 0.06, 22.45], [0.07, 5.61, 23.44], [2.62, 5.73, 23.67], [2.66, 1.92, 23.67], [5.3, 7.55, 23.73], [0.17, 3.75, 23.54], [5.12, 1.98, 23.98], [1.56, 0.08, 24.68], [1.6, 3.82, 24.7], [3.12, 1.43, 43.84], [3.99, 6.34, 43.15], [0.24, 2.49, 43.2], [4.5, 0.55, 42.88], [4.56, 4.21, 42.72], [2.13, 5.95, 42.36], [1.89, 1.99, 42.61], [1.11, 0.17, 42.3], [2.65, 3.84, 42.25], [3.64, 1.05, 41.38], [0.44, 4.98, 41.32], [1.33, 2.26, 40.55], [2.95, 5.92, 40.49], [2.06, 3.95, 40.27], [2.04, 0.26, 40.22], [4.74, 1.75, 39.83], [4.7, 5.54, 39.86], [3.81, 3.61, 39.59], [0.08, 7.25, 39.54], [1.0, 4.54, 38.82], [3.12, 0.87, 38.61], [4.07, 5.69, 37.94], [0.35, 1.83, 37.87], [4.75, 7.43, 37.6], [4.74, 3.69, 37.56], [2.08, 5.19, 37.21], [2.06, 1.45, 37.17], [1.12, 7.04, 36.9], [2.75, 3.19, 36.83], [3.72, 0.45, 36.16], [0.44, 4.33, 35.87], [1.41, 1.59, 35.2], [3.01, 5.29, 35.13], [2.09, 3.34, 34.85], [2.06, 7.15, 34.81], [4.76, 1.09, 34.47], [4.72, 4.91, 34.43], [3.8, 2.94, 34.16], [0.07, 6.65, 34.08], [1.04, 3.91, 33.41], [3.12, 0.24, 33.13], [4.07, 5.05, 32.46], [0.35, 1.2, 32.38], [4.75, 6.8, 32.11], [4.74, 3.05, 32.07], [2.08, 4.55, 31.72], [2.07, 0.81, 31.68], [1.12, 6.41, 31.41], [2.75, 2.55, 31.34], [3.69, 7.37, 30.68], [0.46, 3.7, 30.48], [1.43, 0.99, 29.74], [2.99, 4.61, 29.68], [2.13, 2.71, 29.43], [2.11, 6.48, 29.42], [4.78, 0.45, 29.06], [4.78, 4.25, 29.05], [3.85, 2.35, 28.75], [0.11, 5.95, 28.79], [0.99, 3.27, 28.0], [3.25, 7.12, 27.82], [4.14, 4.45, 26.88], [0.4, 0.62, 27.17], [4.88, 6.21, 26.76], [4.72, 2.35, 26.83], [2.15, 3.98, 26.55], [2.09, 0.25, 26.5], [1.29, 5.84, 26.43], [2.87, 1.9, 26.18], [4.14, 7.0, 25.22]], "relaxed_positions_A": [[1.66, 0.02, 6.56], [1.63, 3.77, 6.61], [5.16, 5.68, 7.41], [2.6, 5.68, 7.53], [2.6, 1.9, 7.55], [0.15, 7.53, 7.66], [0.14, 3.81, 7.68], [5.23, 1.88, 7.58], [3.91, 3.82, 8.76], [1.24, 7.45, 9.08], [3.96, 7.52, 8.84], [1.19, 3.87, 9.15], [2.65, 1.89, 10.15], [5.32, 1.88, 10.28], [5.28, 5.69, 10.3], [2.67, 3.77, 10.27], [2.66, 0.01, 10.28], [2.71, 5.67, 10.39], [1.33, 0.09, 11.63], [4.09, 3.67, 11.52], [1.44, 3.69, 11.74], [4.0, 0.1, 11.62], [5.32, 5.67, 12.8], [2.65, 5.67, 12.95], [2.66, 1.89, 12.95], [5.32, 7.56, 12.95], [5.33, 3.78, 12.95], [5.33, 1.89, 13.1], [3.92, 3.89, 14.22], [1.39, 7.45, 14.22], [4.06, 7.45, 14.37], [1.25, 3.89, 14.37], [2.66, 1.89, 15.48], [5.33, 1.89, 15.63], [5.32, 5.67, 15.63], [2.66, 3.78, 15.63], [2.65, 7.56, 15.63], [2.65, 5.67, 15.78], [1.26, 0.11, 16.89], [4.07, 3.67, 16.89], [1.4, 3.67, 17.04], [3.93, 0.11, 17.04], [5.32, 5.67, 18.15], [2.65, 5.67, 18.3], [2.66, 1.89, 18.3], [5.32, 7.56, 18.3], [5.33, 3.78, 18.3], [5.33, 1.89, 18.45], [3.98, 3.91, 19.64], [1.39, 7.48, 19.56], [4.05, 7.42, 19.73], [1.32, 3.88, 19.63], [2.75, 1.88, 20.81], [5.3, 1.86, 20.95], [-0.02, 5.67, 20.99], [2.65, 3.78, 20.97], [2.65, 0.0, 21.0], [2.59, 5.67, 21.15], [1.19, 0.17, 22.21], [3.95, 3.74, 22.41], [1.27, 3.54, 22.17], [3.91, 0.07, 22.47], [0.04, 5.61, 23.46], [2.62, 5.72, 23.69], [2.64, 1.91, 23.66], [5.28, 7.54, 23.75], [0.14, 3.75, 23.54], [5.1, 1.98, 24.01], [1.55, 0.08, 24.68], [1.58, 3.82, 24.69], [3.12, 1.46, 43.96], [3.99, 6.37, 43.27], [0.24, 2.52, 43.33], [4.49, 0.57, 43.01], [4.56, 4.24, 42.85], [2.13, 5.97, 42.48], [1.89, 2.02, 42.73], [1.11, 0.19, 42.43], [2.65, 3.87, 42.37], [3.63, 1.08, 41.5], [0.44, 5.0, 41.44], [1.33, 2.29, 40.68], [2.95, 5.94, 40.61], [2.06, 3.98, 40.39], [2.04, 0.29, 40.34], [4.74, 1.78, 39.95], [4.7, 5.56, 39.99], [3.81, 3.64, 39.71], [0.08, 7.28, 39.66], [1.0, 4.57, 38.95], [3.12, 0.9, 38.73], [4.07, 5.72, 38.07], [0.35, 1.86, 37.99], [4.75, 7.46, 37.72], [4.74, 3.72, 37.68], [2.08, 5.22, 37.33], [2.06, 1.47, 37.29], [1.12, 7.07, 37.02], [2.74, 3.22, 36.95], [3.71, 0.47, 36.28], [0.44, 4.36, 35.99], [1.41, 1.62, 35.33], [3.01, 5.32, 35.25], [2.09, 3.37, 34.98], [2.06, 7.18, 34.94], [4.76, 1.12, 34.59], [4.72, 4.93, 34.55], [3.8, 2.97, 34.28], [0.06, 6.68, 34.21], [1.04, 3.93, 33.54], [3.12, 0.26, 33.25], [4.07, 5.08, 32.58], [0.35, 1.22, 32.51], [4.75, 6.83, 32.23], [4.74, 3.08, 32.2], [2.08, 4.58, 31.85], [2.06, 0.84, 31.81], [1.12, 6.43, 31.54], [2.75, 2.58, 31.46], [3.69, 7.4, 30.8], [0.45, 3.7, 30.53], [1.44, 1.01, 29.86], [3.01, 4.61, 29.73], [2.13, 2.75, 29.52], [2.1, 6.47, 29.45], [4.79, 0.52, 29.17], [4.77, 4.23, 29.07], [3.83, 2.38, 28.8], [0.11, 5.94, 28.82], [0.99, 3.25, 28.08], [3.29, 7.13, 27.84], [4.19, 4.48, 26.93], [0.46, 0.6, 27.2], [4.92, 6.24, 26.81], [4.81, 2.33, 26.7], [2.18, 3.96, 26.59], [2.15, 0.22, 26.49], [1.34, 5.85, 26.44], [2.89, 1.9, 26.17], [4.13, 7.01, 25.25]], "largest_force_eV_per_A": 0.052}, "notes_on_the_results": {"warnings": ["LaAlO₃'s bare levels, and so the dipole, are those of its partly filled plane, and may be far from a real surface's. So may the line-up, where the crystals hardly bond.", "MnTiO₃'s bare levels, and so the dipole, are those of its partly filled plane, and may be far from a real surface's. So may the line-up, where the crystals hardly bond."]}, "run_times": ["structure search with the learned potential PET-MAD and D3 (140 atoms): 540 s on 16 vCPUs (AMD EPYC).", "r²SCAN+rVV10 potentials and edges of a bulk crystal in our DFT code, 2 runs (10 atoms): 9 to 14 s each on 16 vCPUs (AMD EPYC, Intel Xeon).", "HSE06 band edges of a bulk crystal in our DFT code, 2 runs (10 atoms): 6 to 20 s each on 16 vCPUs (AMD EPYC).", "r²SCAN+rVV10 relaxation of a slab in our DFT code, 7 runs (70 to 140 atoms): 74 to 1,493 s each on 16 vCPUs (AMD EPYC, Intel Xeon).", "r²SCAN+rVV10 single point of a slab in our DFT code, 7 runs (70 to 140 atoms): 26 to 656 s each on 16 vCPUs (AMD EPYC, Intel Xeon)."]}